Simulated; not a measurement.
{"formula": "La5Ag2Zn", "space_group": "I4/mcm", "property": "Bader charges", "method": {"name": "r²SCAN, with Bader's analysis of the density", "program": "our DFT code", "known_error": "In our tests on over 100 crystals, our DFT code's and VASP's mean charges of an element differed by 0.01 e in the median, and by about 0.3 e at most, in perchlorates, where our DFT code's match a calculation with all the electrons."}, "notes": ["Sites are numbered by element in the order of the structure's list, and are given only where an element's atoms differ by 0.05 e or more.", "A Bader charge is not an oxidation state: in a salt it's usually smaller, and in an alloy it also counts how the atoms share the space.", "Our own script averages the atoms' charges, and gives any maximum of the density on a bond between two like atoms of a non-metal or metalloid to those atoms.", "Electrons between the atoms, as in an electride, count as an atom's unless the density has a maximum there."], "caution": "The crystal's structure or ground state is in some doubt; see the notes after the results.", "values": {"mean_charges_e": {"La": 0.89, "Ag": -1.48, "Zn": -1.51}, "charges_of_unlike_sites_e": {"La1": 1.06, "La2": 0.85}, "mean_basin_volumes_Å3": {"La": 28.2, "Ag": 31.0, "Zn": 32.3}}, "structure": {"cell": {"a": 8.639, "c": 12.612}, "sites": [["La", "4c", 0, 0, 0], ["La", "16l", 0.1619, 0.6619, 0.1552], ["Ag", "8h", 0.3729, 0.8729, 0], ["Zn", "4a", 0, 0, 0.25]], "relaxed_in": "r²SCAN", "starting_structure": "a guess, made by putting other elements into a known structure and scaling its cell"}, "ground_state": {"method": "r²SCAN", "program": "our DFT code", "energy_above_hull_meV_per_atom": 36, "magnetic_order": "ferromagnetic", "kind_of_order_is_decided_in_this_method": false}, "notes_on_the_results": {"notes": ["The remaining notes are on the crystal's structure and ground state.", "The crystal's relaxation moved far from the starting structure.", "The magnetic order is undecided, since the lowest states are too close to rank with confidence. DFT often gives a metal weak moments that the real one lacks, so this one's may not be real."]}, "run_times": {"this_property": ["Our DFT code, r²SCAN single point with Bader charges (16 atoms, 200 k-points, spin-polarised): 66 s on 16 vCPUs (AMD EPYC)."]}}